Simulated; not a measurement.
{"formula": "ZnAu2SiTe4", "space_group": "I-42m", "property": "Bader charges", "method": {"name": "r²SCAN+rVV10, with Bader's analysis of the density", "program": "our DFT code", "known_error": "In our tests on over 100 crystals, our DFT code's and VASP's mean charges of an element differed by 0.01 e in the median, and by about 0.3 e at most, in perchlorates, where our DFT code's match a calculation with all the electrons."}, "notes": ["A Bader charge is not an oxidation state: in a salt it's usually smaller, and in an alloy it also counts how the atoms share the space.", "Our own script averages the atoms' charges, and gives any maximum of the density on a bond between two like atoms of a non-metal or metalloid to those atoms.", "Electrons between the atoms, as in an electride, count as an atom's unless the density has a maximum there.", "The values leave out spin–orbit coupling."], "caution": "The crystal's structure or ground state is in some doubt; see the notes after the results.", "structure": {"cell": {"a": 6.099, "c": 12.438}, "sites": [["Au", "4d", 0, 0.5, 0.25], ["Zn", "2a", 0, 0, 0], ["Si", "2b", 0, 0, 0.5], ["Te", "8i", 0.2416, 0.2416, 0.3803]], "relaxed_in": "r²SCAN+rVV10", "starting_structure": "a guess, made by putting other elements into a known structure and scaling its cell"}, "values": {"mean_charges_e": {"Zn": 0.59, "Au": -0.26, "Si": 0.78, "Te": -0.21}, "mean_basin_volumes_Å3": {"Au": 28.4, "Zn": 17.7, "Si": 17.7, "Te": 34.8}}, "ground_state": {"method": "r²SCAN+rVV10", "program": "our DFT code", "energy_above_hull_meV_per_atom": 103, "magnetic_order": "none"}, "notes_on_the_results": {"notes": ["The remaining notes are on the crystal's structure and ground state.", "The ground state's bands, in r²SCAN+rVV10, touch or overlap only slightly, and that functional can close a real gap."]}, "run_times": {"this_property": ["Our DFT code, r²SCAN+rVV10 single point with Bader charges (8 atoms, 392 k-points): 37 s on 4 vCPUs (AMD EPYC)."]}}